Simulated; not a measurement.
{"property": "nucleation of a metal on a surface: a small cluster, flat against heaped", "metal": "Mg", "atoms": 6, "substrate": "bare Si(100), with buckled dimers (p(2×2))", "series": ["Mg clusters on bare Si(100), with buckled dimers (p(2×2)), by the number of atoms", "Clusters of 6 atoms on bare Si(100), with buckled dimers (p(2×2)), by the metal", "Clusters of 6 Mg atoms, by the substrate"], "slab": "The slab was cut from the bulk crystal, with 7 atomic layers and an H-capped back. The lowest 2 layers and their H are held. Its cell has 72 atoms. The p(2×2) buckling stands in for the real face's closely related c(4×2).", "method": "Plane-wave PAW DFT, with a dipole correction, a 2×2 k-mesh shifted off Γ and 0.03 eV of Gaussian smearing, from which the energies are extrapolated to none. r²SCAN+rVV10 (cutoff 510 eV) chose the structures. PBEsol (510 eV) and rev-vdW-DF2 (510 eV) relaxed those again wherever they give a value, with no wider search. All are on r²SCAN+rVV10's lattice. HSE06+D3(BJ) (510 eV) gives single points on r²SCAN+rVV10's structures. In the DFT code each final energy had a search for lower electronic states with collinear spins, which doesn't try every magnetic order. There is no spin–orbit, zero-point or thermal term, and no vibrations were calculated. The free atom is in each method's lowest state, which needn't be the real atom's.", "search": "The learned potentials PET-MAD-S v1.6.0 and PET-OMat-S v1.0.0 (with D3) and a third one relaxed 598 random, grown and altered starts, some of them as deep as the lone adatom, and any that split or came within 4.3 Å of its periodic image was dropped. r²SCAN+rVV10 at 450 eV on a 1×1 k-mesh shifted off Γ began to relax 33 of their low structures, and went on with 6, of which 2 had the full settings. A potential also chose some of the relaxations' steps, but every structure here ends on DFT's own forces (at most 0.06 eV/Å, or 0.08 in the other relaxed methods). PBEsol's values for the lone adatom are from another structure, which another search had chosen, and which is 0.13 eV lower in that method. rev-vdW-DF2's values for the lone adatom are from another structure, which another search had chosen, and which is 0.11 eV lower in that method. The lone adatom was relaxed from a structure that another search had found.", "definitions": "A cluster is heaped if an atom sits on top of others, or stands over 1.2 Å above one and clearly further from the slab, so an upright one counts. Any other is called flat, and can be tilted, puckered or even three-dimensional. Either may be a saddle. One under which a bond of the slab has parted counts apart, as reacted. Reactions, alloying and defects weren't searched for. But for their difference, the energies are of the lower of flat and heaped, and a positive binding is a gain.", "known_errors": "This method missed our own marks against measurements. In r²SCAN+rVV10, dimers' binding on metals had a median error of 47% (0.09 eV; always guessing the measured median gives 34%), too strong in 6 of 14, with the right sign in 10 of 11 changes over 0.1 eV. Lone atoms' binding, nearly all on metals, had a median error of 26% (0.53 eV; always guessing the measured median gives 15%), too strong in 21 of 26, with the right sign in 48 of 62 changes over 0.1 eV. Whether the flat cluster of six is the lower gave the observed wetting in 50 of 59 pairs, and wrongly said 'wets' in 9 and 'does not wet' in 0, while guessing that metals alone are wetted gets 50. No nitride, silica or passivated face was among these. A search of twice the effort from another seed, on 25 random pairs of this sort, ended over 0.1 eV lower for 8 of 129 structures and as much higher for 1 (by at most 1.2 eV, or 11% of that one's binding against free atoms). It found 6 forms that the first hadn't, and missed 3. With a denser mesh (and a metal one layer thicker) or a wider sheet, the binding per atom of 12 clusters of four against free atoms moved by at most 0.09 eV (2%). Heaped less flat moved by at most 0.11 eV (10% of its mean size), but for one case whose new search missed the lowest heap, by 2.0 eV.", "doubts": ["Some of these results are doubtful; see the notes after them."], "note": "Its heaped form reaches 1.6 Å deeper than the flat one, into the surface or a hollow of it, and so isn't a mound on top.", "energies_eV": {"heaped less flat, for the whole cluster (positive if flat is lower)": {"r²SCAN+rVV10": 1.03, "HSE06+D3(BJ)": 0.76}, "binding per atom, against lone adatoms": {"r²SCAN+rVV10": -0.06, "PBEsol": 0.14, "rev-vdW-DF2": 0.05, "HSE06+D3(BJ)": 0.06}, "binding of the last atom, against a lone adatom": {"r²SCAN+rVV10": 0.0, "PBEsol": 0.3, "rev-vdW-DF2": 0.17}, "energy per atom over the bulk metal": {"r²SCAN+rVV10": -0.35, "PBEsol": -0.28, "rev-vdW-DF2": -0.37}, "binding per atom, against free atoms": {"r²SCAN+rVV10": 2.16, "PBEsol": 2.0, "rev-vdW-DF2": 1.74, "HSE06+D3(BJ)": 2.1}, "binding against two clusters, of 4 and 2 atoms": {"r²SCAN+rVV10": 0.01, "PBEsol": 0.38, "rev-vdW-DF2": 0.38, "HSE06+D3(BJ)": 0.44}, "binding against two clusters, of 3 and 3 atoms": {"r²SCAN+rVV10": 0.62, "PBEsol": 0.76, "rev-vdW-DF2": 0.78}}, "agreement_on_the_sign": {"heaped less flat, for the whole cluster (positive if flat is lower)": "all 2 methods agree", "binding per atom, against lone adatoms": "the methods disagree"}, "changes_of_form": ["In PBEsol the heaped cluster became flat.", "In rev-vdW-DF2 the heaped cluster fell apart."], "structures_in_r²SCAN+rVV10": {"surface_cell_ang": [[10.87, 0.0], [0.0, 10.87]], "flat": {"shape": "planar", "raised_atoms": 0, "distances_between_neighbours_ang": [2.94, 2.96, 2.96, 3.02, 3.02, 3.02, 3.02], "each_atom's_nearest_in_the_slab_ang": ["Si 2.83, Si 2.83", "Si 2.57, Si 2.85", "Si 2.57, Si 2.85", "Si 2.57, Si 2.85", "Si 2.57, Si 2.85", "Si 2.83, Si 2.83"], "heights_over_the_clean_slab's_highest_atom_but_H_ang": [0.89, 1.35, 1.35, 1.35, 1.34, 0.89], "largest_move_of_a_slab_atom_but_H_ang": 0.61, "atoms'_Hirshfeld_moments_muB": [0.0, 0.0, 0.0, 0.0, 0.0, 0.0], "moment_of_the_cell_muB": 0.0, "highest_filled_and_lowest_empty_level_on_the_mesh_from_the_vacuum_eV": [-3.68, -3.39], "binding_within_the_cluster_lifted_off_and_frozen_eV": 1.54, "binding_of_that_frozen_cluster_to_the_slab_eV": 11.44, "distance_to_its_periodic_image_ang": 4.7, "atoms_from_its_middle_ang": ["Mg 1.04 1.04 -0.30", "Mg 1.82 3.92 0.15", "Mg -1.82 -3.92 0.15", "Mg 3.92 1.83 0.15", "Mg -3.92 -1.83 0.15", "Mg -1.04 -1.04 -0.30"], "nearest_slab_atoms_ang": ["Si 2.14 5.99 -1.34", "Si -2.14 -5.99 -1.34", "Si 5.99 2.13 -1.34", "Si -6.00 -2.13 -1.34", "Si -3.18 0.40 -1.47", "Si 3.17 -0.40 -1.47", "Si 0.40 -3.18 -1.47", "Si -0.40 3.18 -1.47", "Si -4.23 -1.30 -2.76", "Si 1.30 4.23 -2.76", "Si 4.23 1.30 -2.76", "Si -1.30 -4.23 -2.76"]}, "heaped": {"shape": "three-dimensional", "raised_atoms": 1, "distances_between_neighbours_ang": [2.9, 2.95, 2.97, 2.99, 3.02, 3.07, 3.15, 3.17, 3.33, 3.36, 3.69], "each_atom's_nearest_in_the_slab_ang": ["Si 2.68, Si 2.78, Si 2.95", "Si 2.81, Si 2.83, Si 2.86, Si 2.87, Si 2.89, Si 2.92", "Si 2.62, Si 2.83, Si 3.00", "Si 2.60, Si 2.85", "Si 2.58, Si 2.90, Si 2.93", "Si 2.74"], "heights_over_the_clean_slab's_highest_atom_but_H_ang": [1.34, -0.73, 1.41, 0.84, 1.34, 1.87], "largest_move_of_a_slab_atom_but_H_ang": 0.67, "atoms'_Hirshfeld_moments_muB": [0.0, 0.1, 0.1, 0.0, 0.1, 0.3], "moment_of_the_cell_muB": 0.0, "highest_filled_and_lowest_empty_level_on_the_mesh_from_the_vacuum_eV": [-3.83, -3.33], "binding_within_the_cluster_lifted_off_and_frozen_eV": 2.55, "binding_of_that_frozen_cluster_to_the_slab_eV": 9.39, "distance_to_its_periodic_image_ang": 6.0, "atoms_from_its_middle_ang": ["Mg -0.51 -2.50 0.33", "Mg -0.29 -0.25 -1.74", "Mg 2.02 -0.30 0.40", "Mg 2.15 2.54 -0.17", "Mg -2.86 -0.65 0.33", "Mg -0.51 1.16 0.86"], "nearest_slab_atoms_ang": ["Si -4.97 -0.99 -1.12", "Si 0.64 4.38 -1.22", "Si 1.71 -2.25 -1.33", "Si -1.09 -4.73 -1.03", "Si -2.24 1.73 -1.19", "Si -1.72 -1.54 -3.79", "Si 4.14 0.76 -1.15", "Si 1.03 1.23 -3.81", "Si 2.49 -0.25 -2.56", "Si -0.24 -3.06 -2.55", "Si -3.21 -0.08 -2.52", "Si -0.41 2.68 -2.51"]}}, "states_in_HSE06+D3(BJ)": {"flat": {"moment_of_the_cell_muB": 0.0, "highest_filled_and_lowest_empty_level_on_the_mesh_from_the_vacuum_eV": [-3.69, -3.37]}, "heaped": {"moment_of_the_cell_muB": 0.0, "highest_filled_and_lowest_empty_level_on_the_mesh_from_the_vacuum_eV": [-3.8, -3.24]}, "clean slab": {"band_edges_from_the_vacuum_on_a_2x2_mesh_through_Gamma_eV": [-5.52, -4.79]}, "D3's_part_of_heaped_less_flat_which_can_jump_with_coordination_eV": -0.3}, "lone_adatom": {"binding_against_the_free_atom_eV": {"r²SCAN+rVV10": 2.23, "PBEsol": 1.86, "rev-vdW-DF2": 1.69, "HSE06+D3(BJ)": 2.03}, "in_r²SCAN+rVV10": {"each_atom's_nearest_in_the_slab_ang": ["Si 2.62, Si 2.63"], "heights_over_the_clean_slab's_highest_atom_but_H_ang": [0.76], "largest_move_of_a_slab_atom_but_H_ang": 0.84, "bader_charge_e": 1.39, "atoms'_Hirshfeld_moments_muB": [0.0], "moment_of_the_cell_muB": 0.0, "highest_filled_and_lowest_empty_level_on_the_mesh_from_the_vacuum_eV": [-4.66, -3.88]}}, "free_atom's_unpaired_electrons": {"r²SCAN+rVV10": 0.0, "PBEsol": 0.0, "rev-vdW-DF2": 0.0, "HSE06+D3(BJ)": 0.0}, "bulk_metal_cohesive_energy_eV": {"r²SCAN+rVV10": 1.82, "PBEsol": 1.72, "rev-vdW-DF2": 1.37}, "clean_slab_in_r²SCAN+rVV10": {"band_edges_from_the_vacuum_on_a_2x2_mesh_through_Gamma_eV": [-5.36, -4.98]}, "other_runs": "Those of the lone adatom, the clean slab and the other references are in this pair's record of two atoms, and each smaller cluster's in its own.", "notes_on_the_results": {"doubts": ["Under the lone adatom, a slab atom over 4.5 Å away moved by 0.8 Å, so its energy may include a change of the surface itself.", "An atom of the heaped cluster of 5 lies 0.7 Å below the slab's highest atom but H, and so in the surface or a hollow of it.", "Under the heaped cluster, a slab atom over 4.5 Å away moved by 0.5 Å, so its energy may include a change of the surface itself.", "An atom of the heaped cluster lies 0.7 Å below the slab's highest atom but H, and so in the surface or a hollow of it.", "The program questioned the state or energy of the lone adatom in HSE06+D3(BJ) (dispersion_reference_change), the flat cluster in HSE06+D3(BJ) (gap_may_close) and the clean slab in HSE06+D3(BJ) (dispersion_reference_change)."]}, "run_times": ["relaxations with a learned potential, and not DFT, 5 runs (78 atoms): 1 to 29 s each on one shared H100.", "search for a cluster's structures on the learned potential PET-MAD-S v1.6.0 (78 atoms): 796 s on 8 vCPUs (AMD EPYC).", "search for a cluster's structures on the learned potential PET-OMat-S v1.0.0 (78 atoms): 477 s on 8 vCPUs (AMD EPYC).", "r²SCAN+rVV10 points of a first look at a cluster, in the DFT code, 10 runs (78 atoms): 10 to 17 s each on one H100.", "r²SCAN+rVV10 points of a first look at a cluster (first steps chosen on PET-MAD-S v1.6.0, corrected to them), in the DFT code, 15 runs (78 atoms): 17 to 44 s each on one H100.", "r²SCAN+rVV10 points of a first look at a cluster (first steps chosen on PET-OMat-S v1.0.0, corrected to them), in the DFT code, 8 runs (78 atoms): 15 to 27 s each on one H100.", "r²SCAN+rVV10 points that relax a cluster, in the DFT code, 4 runs (78 atoms): 17 to 19 s each on one H100.", "r²SCAN+rVV10 points that relax a cluster (first steps chosen on PET-MAD-S v1.6.0, corrected to them), in the DFT code (78 atoms): 21 s on one H100.", "r²SCAN+rVV10 points that relax a cluster, with the search for lower states (first steps chosen on PET-OMat-S v1.0.0, corrected to them), in the DFT code (78 atoms): 24 s on one H100.", "r²SCAN+rVV10 points that relax a cluster, with the search for lower states, in the DFT code (78 atoms): 19 s on one H100.", "search for a cluster's structures at the lone adatom's depth, on the learned potential PET-MAD-S v1.6.0 (78 atoms): 104 s on 16 vCPUs (Intel Xeon).", "search for a cluster's structures at the lone adatom's depth, on the learned potential PET-OMat-S v1.0.0 (78 atoms): 108 s on 16 vCPUs (Intel Xeon).", "PBEsol points that relax a cluster, with the search for lower states (first steps chosen on PET-OMat-S v1.0.0, corrected to them), in the DFT code (78 atoms): 25 s on one H100.", "rev-vdW-DF2 points that relax a cluster, with the search for lower states (first steps chosen on PET-OMat-S v1.0.0, corrected to them), in the DFT code (78 atoms): 30 s on one H100.", "HSE06+D3(BJ) single point of a cluster on its slab, with the search for lower states, in the DFT code, 2 runs (78 atoms): 32 to 51 s each on one H100.", "r²SCAN+rVV10 single points of a cluster lifted off its slab, with the search for lower states, in the DFT code, 2 runs (6 atoms): 13 to 20 s each on one H100.", "PBEsol points that relax a cluster, with the search for lower states, in the DFT code (78 atoms): 54 s on one H100.", "rev-vdW-DF2 points that relax a cluster, with the search for lower states, in the DFT code (78 atoms): 44 s on one H100."]}